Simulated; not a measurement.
{"series": "Adsorption of GaEt3 on α-Al₂O₃(0001)", "what_changes": "how the surface is ended", "about": "These values are gathered from the members' own records, and the series may have further members that aren't given here. A pair of members is compared in the methods that have both. The methods disagree on it if two put it in opposite orders, each by more than any stated margin, and it's otherwise too close to tell if one is within that margin. Signs are counted likewise. A percentage is null where the mean size is within the margin. Agreement between methods doesn't show that they're right.", "quantities": [{"quantity": "adsorption energy, in eV", "methods_and_checks": ["Plane-wave PAW DFT, with one adsorbate in a periodic slab's cell. A learned potential proposed the poses, r²SCAN+rVV10 relaxed the best, and the other functionals took its lowest structure, which they relaxed again on metals and left as it was elsewhere, so another form may be lower in them. Each value is for the lowest structure found in which the adsorbate stays whole, counted from the clean slab and the free adsorbate, and is negative for binding. A member that reacted in every start, or in effect in its lowest structure, is missing. Reactions weren't searched for and no barrier was calculated, so a member with no remark on a lower product may be only metastable too. Members can also differ in their cell, as each one's coverage shows, and unlike surfaces in their slab's thickness and in how fully they're ended."], "members": [{"member": "bare α-Al₂O₃(0001)", "note": "0.7 per nm²; C bonded to the surface's Al at 2.07 Å; the search also met a lower product of a reaction, at -2.82 eV in r²SCAN+rVV10; its class is unchecked against measurements", "r²SCAN+rVV10": -2.23, "rev-vdW-DF2": -1.85, "RPBE-D3": -1.8, "HSE06-D3": -2.37, "ωB97M-V": -2.24}, {"member": "fluorinated α-Al₂O₃(0001), with 15.3 bridging F per nm²", "note": "0.7 per nm²; no bond to the surface; its class is unchecked against measurements", "r²SCAN+rVV10": -0.58, "rev-vdW-DF2": -0.49, "RPBE-D3": -0.59, "HSE06-D3": -0.7, "ωB97M-V": -0.63}, {"member": "hydroxylated α-Al₂O₃(0001), with 15.3 bridging OH per nm²", "note": "0.7 per nm²; Ga bonded to the surface's O at 2.13 Å; its class is unchecked against measurements", "r²SCAN+rVV10": -1.29, "rev-vdW-DF2": -1.05, "RPBE-D3": -1.14, "HSE06-D3": -1.35, "ωB97M-V": -1.33}], "agreement": {"margin": 0.05, "all methods": {"on_each_member's_sign": {"agree": 3, "disagree": 0}, "on_each_pair's_order": {"agree": 3, "disagree": 0}}, "rev-vdW-DF2 against r²SCAN+rVV10": {"on_each_member's_sign": {"agree": 3, "disagree": 0}, "on_each_pair's_order": {"agree": 3, "disagree": 0}, "mean_difference": 0.237, "mean_absolute_difference_as_percent_of_the_mean_size": 17.3, "mean_absolute_difference_in_changes_between_members_as_percent_of_their_mean_size": 17.6}, "RPBE-D3 against r²SCAN+rVV10": {"on_each_member's_sign": {"agree": 3, "disagree": 0}, "on_each_pair's_order": {"agree": 3, "disagree": 0}, "mean_difference": 0.19, "mean_absolute_difference_as_percent_of_the_mean_size": 14.4, "mean_absolute_difference_in_changes_between_members_as_percent_of_their_mean_size": 26.7}, "HSE06-D3 against r²SCAN+rVV10": {"on_each_member's_sign": {"agree": 3, "disagree": 0}, "on_each_pair's_order": {"agree": 3, "disagree": 0}, "mean_difference": -0.107, "mean_absolute_difference_as_percent_of_the_mean_size": 7.8, "mean_absolute_difference_in_changes_between_members_as_percent_of_their_mean_size": 4.8}, "ωB97M-V against r²SCAN+rVV10": {"on_each_member's_sign": {"agree": 3, "disagree": 0}, "on_each_pair's_order": {"agree": 3, "disagree": 0}, "mean_difference": -0.0333, "mean_absolute_difference_as_percent_of_the_mean_size": 2.4, "mean_absolute_difference_in_changes_between_members_as_percent_of_their_mean_size": 2.4}}}]}